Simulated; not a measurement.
{"film": "amorphous In–Ga oxide (In:Ga = 2:1)", "defect": "two H in an oxygen vacancy", "series": "Pairs of H in oxygen vacancies in amorphous In–Ga oxide (In:Ga = 2:1), from site to site", "method": "Plane-wave PAW DFT in our DFT code, at the one k-point (¼, ¼, ¼) and at the film's own fixed lattice. r²SCAN found the structures, with the middle of a smooth cutoff at 330 eV in the searches and then at 540 eV. HSE06, DD-PBE0 and HISS are single points at those structures, at 510 eV. DD-PBE0 has 1/ε∞ = 0.259 of exact exchange, by the film's calculated ε∞, and HISS is a double range-separated hybrid. An even number of electrons was relaxed without spin, and then tested for a lower magnetic state in r²SCAN, but in the hybrids only at saddles with a narrow gap. \"HSE06, relaxed\" is no single point, but has each structure converged again in HSE06. At each charge DFT relaxed starting structures about the site, and for a full shell that stayed there a learned potential proposed more. The lowest form at the site was taken, which needn't be the lowest in the cell. Where hops were searched, it then settled, step by step, into any lower minimum that it reaches with its electrons kept, either over less than 0.2 eV or, if that minimum is no hop away, by a way no higher than its lowest hop. Values are for the settled form unless they say otherwise. At charge 0 only forms with both H on metals were searched, and others may lie lower. At +2, which was searched less widely, the pair is H₂, or one H on metal with a hydroxyl near it. A hop moves an O or H by over 1.5 Å to another site, or changes what an H is bonded to. It keeps any trapped electrons at every minimum and saddle on its way, and in r²SCAN has a barrier back of at least 0.15 eV. Its barrier is r²SCAN's highest saddle over the start, with no zero-point energy or correction for images. Where it has several, those within 0.1 eV of that one were tested too, and some lower ones, as where its prefactor is large. Its rate adds the waiting time over any of them that lengthens the wait by a quarter or more in some method. An untested one may still be the slowest. A rate is along that one way, and counts no time in any minimum but the start. A hop's end may fall further. A single hop may be undone, so these aren't the activation energies of diffusion. Climbing-image nudged elastic bands (NEBs) ran towards the likeliest neighbouring minima. A saddle was sought at each hump, and any that converged was relaxed down both sides, until saddles, or NEBs with no hump, joined the two ends, or a few rounds had run. The lowest hops found are given, with each sort of end in turn. Rates are from harmonic transition-state theory with quantum modes and no thermal expansion, times Skodje and Truhlar's tunnelling factor for a parabolic barrier. A prefactor is one saddle's rate divided by exp(−barrier/kT), so it includes the zero-point energy, which the barrier leaves out. Every method's rate has r²SCAN's prefactor, in which any other mode within 15 cm⁻¹ of zero counts as 15. The modes are the whole cell's, at the lower cutoff. Structures and charges are r²SCAN's. In, Ga and Zn count as bonded to O within 2.65, 2.35 and 2.5 Å, and to H within 2.45, 2.2 and 2.25. A bond to O is broken or made if it passes that by 0.15 Å on both sides. Coordinates are in Å from the O, the vacant site, the H or the middle of two H.", "film's_making": "The film is modelled by 8 cubic, periodic and stoichiometric cells of 180 atoms, with no surface and no hydrogen of their own. A learned potential cooled each from a melt, at 10 K/ps from 1,900 to 700 K, at no pressure. r²SCAN relaxed the cells to zero pressure, though a cube keeps a shear stress of about 1 GPa, and aged them: it put a vacancy (neutral, and +2) or a proton at each O, or a hydride beside each metal atom, relaxed, undid that and relaxed again, and kept any form that was over 0.04 eV lower with no O–O or metal–metal bond. A wider search can still find lower ones. A sputtered or ALD film isn't made so, and its structure may differ.", "known_errors": "At 34 sites r²SCAN's search was repeated with twice the effort and another seed. Of their 50 lowest barriers, 37 stayed within 0.05 eV. The rest moved by a median of 24%, and three several-fold, mostly as the defect began in another form. At the full cutoff and with opposite finite differences, 12 hops' r²SCAN prefactors moved by 0.08 of a decade (root mean square; 20%), but the harmonic approximation itself wasn't tested. Converged again in cells eight times as large, in r²SCAN at the lower cutoff, 61 barriers moved by 0.10 eV (root mean square; 12% of their mean), and most where the defect rearranges the film widely. Nine more had saddles whose filled level lay over r²SCAN's conduction edge or within 0.3 eV of it, and at least four of those ionised. Even with their electrons kept at the defect, the nine fell by 25% on average (17% in HSE06 at those structures), and two by over 75%. At the same structures, 31 r²SCAN barriers differed in VASP by 0.05 eV (root mean square; 6%). Against the RPA at the same structures, 36 barriers of defects with H were on average 12% lower in r²SCAN, and 7 to 8% in HSE06 and DD-PBE0, while HISS's scattered by 12%. For 24 of bare vacancies, the root mean square difference was 5% in HSE06 and DD-PBE0, 10% in r²SCAN and 14% in HISS.", "lab_check": "We found no measured barrier or rate that is known to be this defect's, so these values are unchecked. Models of films' anneals and transistors' drift that were built on like calculations have missed their tests against measurements.", "cell": {"atoms": "In48 Ga24 O108", "side_Å": 13.28, "film's_density_g/cm³": 6.44}, "site": "cell 6, site 78 (In4), an O that was chosen at random, apart from its cell's others", "charges": [{"charge": "0", "start": {"vacant_O_site_in_the_perfect_film": {"its_metals_(and_how_many_O_each_has)": "In at 2.16 Å (6 O), In at 2.17 Å (6 O), In at 2.25 Å (5 O), In at 2.30 Å (6 O)", "Bader_charge_e": -1.3, "electron's_potential_energy_over_the_mean_at_O_eV": 0.22}, "hydrogen_is": "two H on metals", "hydrogen": [{"nearest_O_Å": 2.499, "its_metals": "In at 1.88 Å (4 O), In at 2.21 Å (5 O)", "other_H_Å": 2.348, "Bader_charge_e": -0.47}, {"nearest_O_Å": 2.555, "its_metals": "In at 1.91 Å (5 O), In at 1.95 Å (5 O)", "other_H_Å": 2.348, "Bader_charge_e": -0.48}]}, "search": "31 relaxations at neighbouring places, 15 NEBs and 17 saddles", "ionising": "It can give electrons to the conduction band, as it becomes one H on metal and a hydroxyl. In r²SCAN the lowest such way found has its top 1.12 eV over the start. That is only an upper bound, and has no rate, since the band lies well over its true edge at this k-point.", "hops": [{"hop": "H moves among the metals", "saddles_on_the_way": 2, "H_moves_Å": [2.55, 1.2], "film's_change": {"furthest_move": "O by 1.72 Å", "move_over_0.5_Å": "3 O, 1 In and 1 Ga", "bonds_broken": "1 In–O and 1 Ga–O", "bonds_made": "1 In–O and 1 Ga–O"}, "saddle": {"its_unstable_mode_moves_most": "H", "hydrogen": [{"nearest_O_Å": 2.076, "its_metals": "In at 1.72 Å (4 O), In at 2.37 Å (5 O)", "other_H_Å": 2.673, "Bader_charge_e": -0.34}, {"nearest_O_Å": 2.62, "its_metals": "In at 1.87 Å (5 O), In at 2.29 Å (5 O), In at 2.35 Å (4 O)", "other_H_Å": 2.673, "Bader_charge_e": -0.47}], "atoms_within_3.5_Å_of_the_moving_H_xyz": "H 0.00 0.00 0.00; In -1.01 1.19 0.71; O 1.96 -0.62 -0.31; In 0.59 -2.29 0.18; O -2.66 0.05 0.05; H 0.34 2.58 -0.62; O -0.50 -2.33 -1.55; O -1.00 0.40 2.75; In -2.23 -1.19 -1.55; Ga 2.73 -0.58 1.32; O 1.66 -1.96 1.91; O 0.45 2.60 2.16; In 2.71 -0.06 -2.10; O -1.65 0.18 -3.03; O -1.07 -2.82 1.69", "imaginary_wavenumber_cm⁻¹": 167}, "end": {"hydrogen_is": "two H on metals", "hydrogen": [{"nearest_O_Å": 2.38, "its_metals": "In at 1.83 Å (4 O), In at 1.92 Å (5 O)", "other_H_Å": 2.876, "Bader_charge_e": -0.44}, {"nearest_O_Å": 2.714, "its_metals": "In at 1.86 Å (4 O), In at 1.99 Å (5 O)", "other_H_Å": 2.876, "Bader_charge_e": -0.44}]}, "end_over_the_start_eV": {"r²SCAN": 0.23, "HSE06": 0.15, "DD-PBE0": 0.15, "HISS": -0.01, "HSE06, relaxed": 0.12}, "barrier_eV": {"r²SCAN": 0.39, "HSE06": 0.32, "DD-PBE0": 0.32, "HISS": 0.21, "HSE06, relaxed": 0.32}, "barrier's_range_across_methods": {"eV": 0.18, "percent_of_their_mean": 58}, "zero-point_change_eV": 0.0, "other_saddles_that_slow_it": [{"over_r²SCAN's_highest_eV": {"r²SCAN": -0.23, "HSE06": -0.1, "DD-PBE0": -0.09, "HISS": 0.11}, "imaginary_wavenumber_cm⁻¹": 132, "zero-point_change_eV": -0.03, "prefactor_THz": {"100 °C": 11.0, "250 °C": 9.9, "400 °C": 9.4}}], "rates": {"100 °C": {"prefactor_THz": 5.1, "log10_of_the_rate_per_second": {"r²SCAN": 7.5, "HSE06": 8.3, "DD-PBE0": 8.4, "HISS": 8.8, "HSE06, relaxed": 8.4}, "range_in_decades": 1.3, "H's_rate_over_D's": 1.2}, "250 °C": {"prefactor_THz": 5.9, "log10_of_the_rate_per_second": {"r²SCAN": 9.1, "HSE06": 9.6, "DD-PBE0": 9.7, "HISS": 9.9, "HSE06, relaxed": 9.7}, "range_in_decades": 0.9, "H's_rate_over_D's": 1.2}, "400 °C": {"prefactor_THz": 6.4, "log10_of_the_rate_per_second": {"r²SCAN": 9.9, "HSE06": 10.3, "DD-PBE0": 10.4, "HISS": 10.5, "HSE06, relaxed": 10.4}, "range_in_decades": 0.6, "H's_rate_over_D's": 1.2}}, "notes": ["Its rates, and H's over D's (in r²SCAN), count the other saddle given too, while the barrier and the prefactor beside them are those of r²SCAN's highest alone. A height over it is from single points at both saddles, as the search left them, with spin tested only at a narrow gap. Relaxed HSE06 takes HSE06's."]}, {"hop": "H moves among the metals", "saddles_on_the_way": 2, "H_moves_Å": [1.43, 3.38], "film's_change": {"furthest_move": "O by 1.17 Å", "move_over_0.5_Å": "2 O and 1 In", "bonds_broken": "2 Ga–O", "bonds_made": "1 Ga–O"}, "saddle": {"its_unstable_mode_moves_most": "H", "hydrogen": [{"nearest_O_Å": 2.647, "its_metals": "In at 1.86 Å (5 O), In at 1.94 Å (5 O)", "other_H_Å": 2.444, "Bader_charge_e": -0.47}, {"nearest_O_Å": 2.176, "its_metals": "In at 1.78 Å (4 O)", "other_H_Å": 2.444, "Bader_charge_e": -0.39}], "atoms_within_3.5_Å_of_the_moving_H_xyz": "H 0.00 0.00 0.00; In -0.38 -1.06 -1.38; O 1.04 1.73 0.83; O -1.50 -1.71 0.55; Ga 0.38 -1.92 1.37; H -2.28 0.74 -0.48; O 0.62 0.55 -2.31; In 0.38 2.25 -1.18; O 0.90 -2.53 -0.51; O 0.29 -0.57 2.72; O 3.00 -0.38 -0.29; Ga 2.78 1.03 0.84; In -2.94 -0.19 0.99; Ga 0.13 1.99 2.40; O -1.60 1.31 2.41", "imaginary_wavenumber_cm⁻¹": 333}, "end": {"hydrogen_is": "two H on metals", "hydrogen": [{"nearest_O_Å": 2.603, "its_metals": "In at 1.93 Å (5 O), In at 1.94 Å (5 O)", "other_H_Å": 3.323, "Bader_charge_e": -0.47}, {"nearest_O_Å": 2.353, "its_metals": "Ga at 1.55 Å (3 O), In at 2.04 Å (4 O)", "other_H_Å": 3.323, "Bader_charge_e": -0.4}]}, "end_over_the_start_eV": {"r²SCAN": -0.34, "HSE06": -0.38, "DD-PBE0": -0.38, "HISS": -0.5, "HSE06, relaxed": -0.38}, "barrier_eV": {"r²SCAN": 1.06, "HSE06": 1.04, "DD-PBE0": 1.04, "HISS": 1.09, "HSE06, relaxed": 1.04}, "barrier's_range_across_methods": {"eV": 0.05, "percent_of_their_mean": 5}, "zero-point_change_eV": 0.0, "rates": {"100 °C": {"prefactor_THz": 19.0, "log10_of_the_rate_per_second": {"r²SCAN": -1.0, "HSE06": -0.7, "DD-PBE0": -0.8, "HISS": -1.4, "HSE06, relaxed": -0.7}, "range_in_decades": 0.7, "H's_rate_over_D's": 1.1}, "250 °C": {"prefactor_THz": 22.0, "log10_of_the_rate_per_second": {"r²SCAN": 3.2, "HSE06": 3.3, "DD-PBE0": 3.3, "HISS": 2.9, "HSE06, relaxed": 3.4}, "range_in_decades": 0.5, "H's_rate_over_D's": 1.1}, "400 °C": {"prefactor_THz": 24.0, "log10_of_the_rate_per_second": {"r²SCAN": 5.5, "HSE06": 5.6, "DD-PBE0": 5.6, "HISS": 5.2, "HSE06, relaxed": 5.6}, "range_in_decades": 0.4, "H's_rate_over_D's": 1.2}}}, {"hop": "from two H on metals to one H on metal and a hydroxyl", "saddles_on_the_way": 1, "H_moves_Å": [0.53, 4.3], "film's_change": {"furthest_move": "O by 1.03 Å", "move_over_0.5_Å": "2 O", "bonds_broken": "3 In–O"}, "saddle": {"its_unstable_mode_moves_most": "H", "hydrogen": [{"nearest_O_Å": 2.629, "its_metals": "In at 1.78 Å (4 O), In at 2.43 Å (3 O)", "other_H_Å": 2.928, "Bader_charge_e": -0.44}, {"nearest_O_Å": 1.494, "its_metals": "In at 1.76 Å (3 O), In at 2.14 Å (5 O)", "other_H_Å": 2.928, "Bader_charge_e": -0.11}], "atoms_within_3.5_Å_of_the_moving_H_xyz": "H 0.00 0.00 0.00; O -0.77 1.27 0.16; In 0.85 -1.53 0.12; In 0.63 1.41 -1.49; In 0.70 1.83 1.82; O 2.15 0.19 1.71; In -2.70 0.55 -0.10; O -0.96 0.50 -2.62; O -0.78 -2.80 -0.36; H 1.89 -0.99 -2.00; O 0.72 -2.13 2.25; O -2.54 -1.25 1.49; O 1.46 2.90 -0.03; O -0.34 0.67 3.25", "imaginary_wavenumber_cm⁻¹": 445}, "end": {"hydrogen_is": "one H on metal and a hydroxyl", "hydrogen": [{"nearest_O_Å": 2.684, "its_metals": "In at 1.75 Å (4 O)", "other_H_Å": 5.482, "Bader_charge_e": -0.41}, {"nearest_O_Å": 0.994, "next_O_Å": 1.65, "between_those_O_Å": 2.53, "nearest_O's_metals": "In at 2.07 Å (5 O), In at 2.36 Å (5 O), In at 2.63 Å (6 O)", "other_H_Å": 5.482, "Bader_charge_e": 0.6}], "trapped_electrons": {"of_the_highest_filled_level": "In with 4 O has 22% (and gains 0.72 e), In with 5 O has 15% (and gains 0.41 e)", "closest_of_those_metals": "In–In at 2.78 Å, against 3.15 in the perfect film"}}, "end_over_the_start_eV": {"r²SCAN": 0.03, "HSE06": -0.19, "DD-PBE0": -0.18, "HISS": -0.15, "HSE06, relaxed": -0.21}, "barrier_eV": {"r²SCAN": 1.47, "HSE06": 1.35, "DD-PBE0": 1.37, "HISS": 1.4, "HSE06, relaxed": 1.3}, "barrier's_range_across_methods": {"eV": 0.16, "percent_of_their_mean": 12}, "zero-point_change_eV": -0.02, "rates": {"100 °C": {"prefactor_THz": 72.0, "log10_of_the_rate_per_second": {"r²SCAN": -6.0, "HSE06": -4.4, "DD-PBE0": -4.6, "HISS": -5.1, "HSE06, relaxed": -3.8}, "range_in_decades": 2.2, "H's_rate_over_D's": 1.5}, "250 °C": {"prefactor_THz": 65.0, "log10_of_the_rate_per_second": {"r²SCAN": -0.3, "HSE06": 0.8, "DD-PBE0": 0.6, "HISS": 0.3, "HSE06, relaxed": 1.2}, "range_in_decades": 1.6, "H's_rate_over_D's": 1.3}, "400 °C": {"prefactor_THz": 62.0, "log10_of_the_rate_per_second": {"r²SCAN": 2.8, "HSE06": 3.7, "DD-PBE0": 3.6, "HISS": 3.3, "HSE06, relaxed": 4.0}, "range_in_decades": 1.2, "H's_rate_over_D's": 1.2}}, "notes": ["At the end, in r²SCAN, the highest filled level lies over the conduction edge or within 0.3 eV of it, so in a larger cell the band may take its electrons."]}]}], "note_on_the_runs": "A run of rough relaxations has up to four, with the time of all and the steps of the longest.", "run_times": ["rough r²SCAN relaxations of a search, in our DFT code, 8 runs (181 atoms): 278 to 999 s each on 8 vCPUs (AMD EPYC).", "rough r²SCAN bands, with their saddles and descents, in our DFT code, 15 runs (181 atoms): 376 to 2,558 s each on 8 vCPUs (AMD EPYC).", "r²SCAN saddle search and single point, in our DFT code, 4 runs (181 atoms): 240 to 404 s each on 8 vCPUs (AMD EPYC).", "single points in HSE06, DD-PBE0, HISS, with the search for lower states, in our DFT code, 6 runs (181 atoms): 38 to 122 s each on one H200.", "HSE06 saddle search and single point, in our DFT code, 3 runs (181 atoms): 30 to 56 s each on one H200.", "r²SCAN relaxation and single point, in our DFT code, 3 runs (181 atoms): 216 to 262 s each on 8 vCPUs (AMD EPYC).", "HSE06 relaxation and single point, in our DFT code, 3 runs (181 atoms): 21 to 28 s each on one H200.", "the whole cell's rough r²SCAN force constants, by finite differences, in our DFT code, 4 runs (181 atoms): 185 to 207 s each on one H200.", "the whole cell's rough r²SCAN force constants, by finite differences, in our DFT code (181 atoms): 228 s on one H100.", "single points in r²SCAN, HSE06, DD-PBE0, HISS, with the search for lower states, in our DFT code, 2 runs (181 atoms): 41 to 63 s each on one H100."]}